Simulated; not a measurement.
{"material": "P2₁/c La₂Si₂O₇(001) on I-42d CaGeN₂(101)", "family": "junctions of semiconductors and insulators", "design": {"substrate": "CaGeN2", "film": "La2Si2O7", "fit": 1}, "method": "One abrupt interface between two stoichiometric slabs in vacuum, at 0 K, with the film strained to the substrate. Indices are on the axes of each space group's standard setting. Each crystal was relaxed beforehand in r²SCAN+rVV10 in VASP. The learned potential PET-MAD ranked its faces and endings, and with D3 chose the arrangement, and but for magnetic metals and some other magnets set the film's thinning and inner displacements and each slab's far face, which DFT holds as they are. r²SCAN+rVV10 in our DFT code (PAW, 480 eV, dipole correction) relaxed up to 6 Å on each side of the interface, and the same atoms of each slab alone, for up to three pairs of endings. The values are those of the pair with the highest work of separation less the cost of its two cuts, which is the potential's less what the bare slabs gain in DFT. Band edges are those of the unstrained bulk crystals in HSE06, plus any spin–orbit shift from r²SCAN in VASP, lined up by the atoms' potentials in each slab's middle, and followed to the interface along any field there.", "check_against_measurements": {"summary": "The valence offsets were compared with published measurements on 103 pairs, whatever face was measured, and the conduction offsets on 40, many of them derived from measured gaps. They were 0.91 and 0.93 eV off (root mean square). Half of the valence offsets were within 0.38 eV, but 19 missed by over 1 eV, and the worst by 3.9 eV. Sorted afterwards, those with a face that is said to be made neutral by a partly filled plane, or with a warning of a field, did no better than predicting no change, and those with a gap of over 6 eV were about 1.2 eV off. The work and the dipole are unchecked. About a fifth of the library was added after this comparison: most of its magnets, ordered alloys and semimetals, every crystal of over 24 atoms, and those with Pr, Nd or a noble gas.", "properties": {"valence offset": {"bar": "missed, with a mean error in a change of 0.92 eV, against a bar of 0.35 and 1.76 for predicting no change", "least_change_taken_as_resolved": "0.95 eV"}, "conduction offset": {"bar": "missed, with a mean error in a change of 0.70 eV, against a bar of 0.35 and 1.42 for predicting no change", "least_change_taken_as_resolved": "0.95 eV"}}}, "warnings": ["Only those faces of La₂Si₂O₇ that have small cells were tried, so it may have one of lower energy.", "Nothing tests how far the two crystals would react in time, or whether this interface could be grown. Other faces, endings or oxygen contents can give very different values."], "caution": "Some of these results are doubtful; see the notes after them.", "substrate": {"formula": "CaGeN2", "space_group": "I-42d", "lattice_lengths_A": [5.435, 5.435, 7.067], "face": "(101)", "cells_in_the_ending": 2, "outer_planes_before_relaxing": "N, Ca₂ at 0.5 Å, Ge₂N₂ at 1.5 Å, N₂ at 2.2 Å", "on_the_relaxed_bare_face": "each element's outermost atom lies at a depth of 0.0 Å for N, 0.2 Å for Ca and 1.6 Å for Ge", "hse06_gap_eV": 4.01, "r2scan_rvv10_gap_without_spin_orbit_coupling_eV": 3.28, "spin_orbit_coupling_included": true, "bare_ionisation_energy_eV": 4.14, "bare_electron_affinity_eV": 0.13}, "film": {"formula": "La2Si2O7", "space_group": "P2_1/c", "lattice_lengths_A": [5.424, 8.746, 14.177], "face": "(001)", "cells_in_the_ending": 1, "outer_planes_before_relaxing": "LaO₂, SiO at 0.9 Å, LaO₂ at 2.1 Å, O₂ at 2.4 Å", "on_the_relaxed_bare_face": "each element's outermost atom lies at a depth of 0.0 Å for O, 1.0 Å for La and 1.1 Å for Si", "note": "The lattice lengths are the unstrained crystal's, and the bare levels the strained film's.", "hse06_gap_eV": 6.95, "r2scan_rvv10_gap_without_spin_orbit_coupling_eV": 5.57, "spin_orbit_coupling_included": true, "bare_ionisation_energy_eV": 7.48, "bare_electron_affinity_eV": 0.54}, "fit": "1 cell of La₂Si₂O₇(001) on 2 of CaGeN₂(101), with [100] along [010], in 48.5 Å² and 146 atoms; the film is strained by +1.9% and +0.2% in the plane and −0.8% along its normal", "values": {"valence_offset_eV": -2.89, "conduction_offset_eV": 0.05, "work_of_separation_J_per_m2": 2.4, "shortest_distance_across_A": 1.91, "interface_dipole_eV": 0.46, "alignment": "between types I and II, as the two conduction edges are nearly level"}, "standard_errors": {"work_of_separation_J_per_m2": 0.04, "valence_offset_eV": 0.02, "conduction_offset_eV": 0.02, "interface_dipole_eV": 0.51}, "definitions": {"valence_offset_eV": "The film's valence edge less the substrate's.", "conduction_offset_eV": "The film's conduction edge less the substrate's.", "work_of_separation_J_per_m2": "The energy to part the interface into two relaxed slabs, with the film still strained.", "shortest_distance_across_A": "The shortest distance between an atom of the substrate and one of the film.", "interface_dipole_eV": "How far joining raises the film's levels against the substrate's, from where a common vacuum level puts them.", "standard_errors": "Rough allowances for tied endings, a field in a slab, charge in r²SCAN's bands or a semimetal's gap on the k-mesh. They aren't statistical, and leave out the method's own error."}, "search": ["the learned potential PET-MAD, with D3's dispersion, relaxed 128 placings of 4 pairs of endings, and has a work of separation of 2.42 J/m² for this one", "CaGeN₂(101) is made neutral by a partly filled outer plane, and ends, before relaxing and in 2 cells of its face, in N, Ca₂ at 0.5 Å, Ge₂N₂ at 1.5 Å, N₂ at 2.2 Å", "La₂Si₂O₇ ends, before relaxing and in one cell of its face, in LaO₂, SiO at 0.9 Å, LaO₂ at 2.1 Å, O₂ at 2.4 Å"], "other_endings": ["in the same DFT with La₂Si₂O₇ ending in LaO, O at 0.4 Å, SiO at 1.2 Å, LaO₂ at 2.4 Å, which ranks 0.03 J/m² behind: valence offset −2.84 eV, conduction offset +0.10 eV, dipole −0.55 eV and work of separation 2.48 J/m², with a bare ionisation energy of 6.42 eV for La₂Si₂O₇ and O–Ge nearest across (its joined cell's furthest atom, of Ca, moved 1.71 Å; less sure, for states deep in a bare slab's gap and a rearranged joined cell)", "in the same DFT with CaGeN₂ ending in Ca, N at 0.5 Å, Ca at 1.1 Å, Ge₂N₂ at 2.1 Å, which ranks 0.17 J/m² behind: valence offset −2.93 eV, conduction offset +0.01 eV, dipole +0.41 eV and work of separation 2.34 J/m², with a bare ionisation energy of 4.14 eV for CaGeN₂ and O–Ge nearest across (its joined cell's furthest atom, of Ca, moved 3.38 Å; less sure, for states deep in a bare slab's gap, a rearranged joined cell and a rearranged bare slab)", "another pair of endings ties with the first, in this ranking or in the potential's alone, so its values could have come first"], "bonding": "shortest distance across 1.91 Å (O–Ge, the film's atom first); contacts within 1.17 times their covalent radii and 0.7 Å of both atoms' shortest: O–Ge 2.1 per nm² at 1.91 Å, O–Ca 8.3 per nm² at 2.22–2.55 Å, La–N 8.3 per nm² at 2.45–2.95 Å", "structure": {"cell_A": [[2.829, 4.641, 0.0], [-7.612, 4.641, 0.0], [0.0, 0.0, 56.0]], "symbols": "N Ca Ca N N Ge Ge N N Ge Ge N N Ca Ca N N Ca Ca N N Ge Ge N N Ge Ge N N Ca Ca N N Ca Ca N N Ge Ge N N Ge Ge N N Ca Ca N N Ca Ca N N Ge Ge N N Ge Ge N N Ca Ca N N Ca Ca N N Ge Ge N N Ge Ge N N Ca Ca N O O La Si O O La O O O Si Si O O O La O O Si La O O O O La Si O O La O O O Si Si O O O La O O Si La O O O O La Si O O La O O O Si Si O O O La O O Si La O O", "substrate_atoms": 80, "positions_from_the_learned_potential_A": [[-3.81, 7.66, 7.21], [-1.7, 7.03, 7.36], [-5.71, 6.6, 7.7], [-4.57, 4.3, 8.65], [0.77, 4.03, 8.67], [-0.97, 3.92, 9.07], [-3.56, 8.45, 8.82], [-1.9, 5.43, 9.26], [-7.09, 5.37, 9.52], [-3.71, 5.38, 9.85], [1.55, 5.36, 9.8], [-1.77, 2.53, 9.86], [-4.04, 7.18, 10.14], [-1.13, 7.01, 10.81], [1.33, 2.42, 10.95], [-4.17, 4.63, 11.5], [0.83, 4.77, 11.44], [-1.38, 3.97, 12.06], [-6.46, 3.98, 12.0], [-2.12, 6.07, 12.88], [0.27, 1.43, 12.88], [-1.52, 0.92, 13.08], [-3.91, 5.56, 13.08], [-2.34, 2.51, 13.62], [-4.73, 7.15, 13.62], [-4.13, 2.52, 14.16], [1.09, 2.52, 14.16], [0.72, 4.33, 14.36], [-4.5, 4.33, 14.36], [-1.52, 4.11, 15.24], [-6.74, 4.11, 15.24], [-1.89, 6.43, 15.77], [0.5, 1.79, 15.77], [-1.73, 1.06, 16.31], [-4.13, 5.7, 16.31], [-2.56, 3.15, 17.19], [-4.95, 7.79, 17.19], [0.88, 2.65, 17.39], [-4.35, 2.65, 17.39], [0.05, 4.24, 17.93], [-5.17, 4.24, 17.93], [-1.73, 4.24, 18.47], [-6.96, 4.24, 18.47], [0.28, 1.42, 18.66], [-2.11, 6.06, 18.66], [-1.95, 1.19, 19.54], [-4.35, 5.83, 19.54], [-2.33, 3.51, 20.08], [-4.72, 8.16, 20.08], [0.66, 2.78, 20.62], [-4.56, 2.78, 20.62], [-0.17, 4.87, 21.5], [-5.39, 4.87, 21.5], [-7.17, 4.37, 21.7], [-1.95, 4.37, 21.7], [-0.38, 1.32, 22.24], [-2.78, 5.96, 22.24], [-2.17, 1.32, 22.78], [-4.56, 5.97, 22.78], [-4.94, 7.78, 22.97], [-2.55, 3.14, 22.97], [0.48, 2.92, 23.87], [-1.96, 7.52, 23.87], [-0.01, 5.25, 24.36], [-5.09, 5.19, 24.39], [-7.32, 4.51, 25.1], [-2.2, 4.48, 24.89], [-0.68, 1.93, 25.83], [-3.02, 6.56, 25.92], [-4.84, 6.1, 25.99], [0.38, 6.05, 25.97], [-5.73, 7.67, 26.3], [-3.18, 3.01, 26.57], [0.2, 3.1, 26.94], [-2.13, 7.66, 27.15], [-5.3, 4.83, 27.27], [-0.4, 4.83, 27.19], [-6.69, 4.8, 29.09], [-2.79, 4.95, 27.83], [-2.23, 6.93, 28.88], [0.89, 2.12, 47.72], [-4.71, 9.08, 48.79], [-4.63, 7.1, 47.78], [-0.17, 0.92, 47.66], [-1.67, 1.41, 47.42], [-1.37, 4.35, 46.36], [-3.06, 2.64, 46.29], [-4.58, 5.07, 46.27], [-7.34, 4.63, 46.28], [-2.84, 7.36, 46.01], [-5.87, 4.31, 45.63], [-0.93, 4.36, 44.83], [-0.78, 5.9, 44.32], [0.36, 3.47, 44.38], [-2.28, 3.74, 44.09], [-3.57, 5.94, 44.05], [-5.77, 4.55, 44.04], [-5.05, 7.4, 42.99], [1.05, 3.27, 42.9], [-2.72, 2.26, 42.21], [1.12, 4.68, 42.09], [0.15, 2.24, 42.0], [-2.36, 6.68, 41.93], [-4.08, 4.7, 41.87], [-6.54, 4.58, 41.74], [-2.87, 5.41, 41.03], [-1.76, 4.24, 40.93], [-2.34, 1.54, 39.94], [0.22, 3.66, 39.89], [-4.79, 8.22, 39.76], [-3.36, 5.92, 39.56], [-6.04, 5.94, 39.5], [-4.68, 6.72, 39.08], [-2.28, 1.84, 38.35], [-0.92, 2.62, 37.93], [-3.6, 2.65, 37.86], [0.66, 4.98, 37.68], [-7.18, 4.9, 37.55], [-4.62, 7.03, 37.49], [-5.2, 4.32, 36.51], [-4.09, 3.16, 36.4], [-0.42, 3.98, 35.69], [-2.88, 3.86, 35.56], [-1.77, 6.53, 35.5], [0.51, 1.69, 35.43], [-5.24, 8.53, 35.34], [-4.25, 6.3, 35.22], [-0.4, 0.65, 34.53], [0.89, 5.77, 34.43], [-1.35, 3.98, 33.3], [-3.38, 2.64, 33.4], [-4.6, 4.98, 33.13], [-7.31, 5.11, 33.08], [-3.13, 7.39, 33.21], [-5.99, 4.29, 32.62], [-1.1, 4.18, 31.71], [-0.79, 5.76, 31.41], [0.05, 3.16, 31.23], [-2.47, 3.86, 30.86], [-3.45, 6.27, 30.97], [-5.98, 4.03, 31.05], [-5.49, 6.65, 30.04], [0.97, 3.1, 29.88], [-2.67, 1.82, 29.24], [1.5, 4.57, 29.55], [-0.05, 2.48, 28.71]], "relaxed_positions_A": [[-3.81, 7.66, 7.21], [-1.7, 7.03, 7.36], [-5.71, 6.6, 7.7], [-4.57, 4.3, 8.65], [0.77, 4.03, 8.67], [-0.97, 3.92, 9.07], [-3.56, 8.45, 8.82], [-1.9, 5.43, 9.26], [-7.09, 5.37, 9.52], [-3.71, 5.38, 9.85], [1.55, 5.36, 9.8], [-1.77, 2.53, 9.86], [-4.04, 7.18, 10.14], [-1.13, 7.01, 10.81], [1.33, 2.42, 10.95], [-4.17, 4.63, 11.5], [0.83, 4.77, 11.44], [-1.38, 3.97, 12.06], [-6.46, 3.98, 12.0], [-2.12, 6.07, 12.88], [0.27, 1.43, 12.88], [-1.52, 0.92, 13.08], [-3.91, 5.56, 13.08], [-2.34, 2.51, 13.62], [-4.73, 7.15, 13.62], [-4.13, 2.52, 14.16], [1.09, 2.52, 14.16], [0.72, 4.33, 14.36], [-4.5, 4.33, 14.36], [-1.52, 4.11, 15.24], [-6.74, 4.11, 15.24], [-1.89, 6.43, 15.77], [0.5, 1.79, 15.77], [-1.73, 1.06, 16.31], [-4.13, 5.7, 16.31], [-2.56, 3.15, 17.19], [-4.95, 7.79, 17.19], [0.88, 2.65, 17.39], [-4.35, 2.65, 17.39], [0.05, 4.24, 17.93], [-5.17, 4.24, 17.93], [-1.73, 4.24, 18.47], [-6.96, 4.24, 18.47], [0.28, 1.42, 18.66], [-2.11, 6.06, 18.66], [-1.95, 1.19, 19.54], [-4.35, 5.83, 19.54], [-2.33, 3.51, 20.08], [-4.72, 8.16, 20.08], [0.66, 2.78, 20.62], [-4.56, 2.78, 20.62], [-0.17, 4.87, 21.5], [-5.39, 4.87, 21.5], [-7.17, 4.37, 21.7], [-1.95, 4.37, 21.7], [-0.38, 1.32, 22.24], [-2.78, 5.96, 22.24], [-2.17, 1.32, 22.78], [-4.56, 5.97, 22.78], [-4.94, 7.78, 22.97], [-2.55, 3.14, 22.97], [0.47, 2.91, 23.86], [-1.97, 7.53, 23.85], [-0.01, 5.25, 24.36], [-5.1, 5.2, 24.39], [-7.33, 4.51, 25.1], [-2.19, 4.48, 24.89], [-0.68, 1.93, 25.83], [-3.02, 6.56, 25.92], [-4.85, 6.11, 25.99], [0.38, 6.05, 25.98], [-5.73, 7.68, 26.32], [-3.18, 3.0, 26.58], [0.19, 3.11, 26.94], [-2.13, 7.67, 27.14], [-5.3, 4.84, 27.26], [-0.42, 4.83, 27.18], [-6.7, 4.81, 29.08], [-2.8, 4.97, 27.81], [-2.23, 6.93, 28.88], [0.89, 2.14, 47.72], [-4.71, 9.1, 48.79], [-4.64, 7.12, 47.78], [-0.17, 0.94, 47.65], [-1.67, 1.43, 47.41], [-1.38, 4.37, 46.35], [-3.07, 2.66, 46.28], [-4.58, 5.09, 46.27], [-7.34, 4.65, 46.27], [-2.85, 7.38, 46.01], [-5.87, 4.33, 45.62], [-0.94, 4.38, 44.82], [-0.78, 5.92, 44.31], [0.36, 3.48, 44.37], [-2.29, 3.76, 44.08], [-3.57, 5.96, 44.04], [-5.77, 4.57, 44.04], [-5.05, 7.42, 42.99], [1.04, 3.29, 42.9], [-2.72, 2.28, 42.2], [1.11, 4.7, 42.09], [0.15, 2.25, 42.0], [-2.36, 6.7, 41.92], [-4.08, 4.72, 41.86], [-6.54, 4.6, 41.73], [-2.88, 5.42, 41.03], [-1.76, 4.26, 40.92], [-2.34, 1.56, 39.93], [0.21, 3.68, 39.88], [-4.8, 8.24, 39.75], [-3.36, 5.94, 39.56], [-6.05, 5.96, 39.49], [-4.68, 6.74, 39.07], [-2.29, 1.86, 38.35], [-0.92, 2.64, 37.92], [-3.6, 2.67, 37.86], [0.65, 5.0, 37.67], [-7.19, 4.92, 37.54], [-4.63, 7.04, 37.49], [-5.2, 4.34, 36.5], [-4.09, 3.18, 36.39], [-0.43, 4.0, 35.68], [-2.89, 3.88, 35.55], [-1.78, 6.55, 35.5], [0.5, 1.71, 35.42], [-5.24, 8.55, 35.33], [-4.25, 6.32, 35.22], [-0.4, 0.67, 34.52], [0.88, 5.79, 34.44], [-1.34, 3.99, 33.32], [-3.39, 2.67, 33.38], [-4.62, 4.99, 33.13], [-7.33, 5.12, 33.06], [-3.15, 7.4, 33.2], [-6.01, 4.3, 32.61], [-1.09, 4.19, 31.74], [-0.81, 5.78, 31.43], [0.08, 3.19, 31.25], [-2.47, 3.85, 30.91], [-3.45, 6.28, 30.97], [-5.98, 4.05, 31.03], [-5.49, 6.66, 30.02], [0.96, 3.11, 29.87], [-2.68, 1.83, 29.24], [1.49, 4.58, 29.52], [-0.08, 2.49, 28.72]], "largest_force_eV_per_A": 0.008}, "notes_on_the_results": {"warnings": ["Alone, the slab of CaGeN₂ has states deep in its gap, as a face that isn't fully reconstructed does. Its bare levels, the dipole and the work may therefore be far from a real surface's, and so may the line-up where the crystals hardly bond.", "The joined cell has rearranged, moving an atom of Ca in CaGeN₂ by 1.3 Å, and another search could end elsewhere."]}, "run_times": ["structure search with the learned potential PET-MAD and D3 (146 atoms): 663 s on 16 vCPUs (AMD EPYC).", "r²SCAN+rVV10 potentials and edges of a bulk crystal in our DFT code, 2 runs (8 to 44 atoms): 5 to 11 s each on 16 vCPUs (AMD EPYC).", "HSE06 band edges of a bulk crystal in our DFT code (8 atoms): 9 s on 16 vCPUs (Intel Xeon).", "HSE06 band edges of a bulk crystal in our DFT code (44 atoms): 19 s on 60 vCPUs (AMD EPYC).", "r²SCAN+rVV10 relaxation of a slab in our DFT code, 7 runs (66 to 146 atoms): 106 to 979 s each on 16 vCPUs (Intel Xeon).", "r²SCAN+rVV10 single point of a slab in our DFT code, 7 runs (66 to 146 atoms): 57 to 368 s each on 16 vCPUs (Intel Xeon)."]}